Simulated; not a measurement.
{"material": "P-3m1 HfS₂(0001) on I-42m Cu₂CdSnTe₄(001)", "family": "junctions of semiconductors and insulators", "design": {"substrate": "Cu2CdSnTe4", "film": "HfS2", "fit": 1}, "method": "One abrupt interface between two stoichiometric slabs in vacuum, at 0 K, with the film strained to the substrate. Each crystal was relaxed beforehand in r²SCAN+rVV10 in VASP. The learned potential PET-MAD ranked its faces and endings, and with D3 chose the arrangement, and but for a ferromagnet set the film's thinning and inner displacements and each slab's far face, which DFT holds as they are. r²SCAN+rVV10 in our DFT code (PAW, 480 eV, dipole correction) relaxed up to 6 Å on each side of the interface, and the same atoms of each slab alone, for up to three pairs of endings. The values are those of the pair with the highest work of separation less what its two cuts cost in the potential. Band edges are those of the unstrained bulk crystals in HSE06, plus any spin–orbit shift from r²SCAN in VASP, lined up by the atoms' potentials in each slab's middle, and followed to the interface along any field there.", "check_against_measurements": {"summary": "The valence offsets were compared with published measurements on 103 pairs, whatever face was measured, and the conduction offsets on 40, many of them derived from measured gaps. They were 0.91 and 0.93 eV off (root mean square). Half of the valence offsets were within 0.38 eV, but 19 missed by over 1 eV, and the worst by 3.9 eV. Sorted afterwards, those with a face that is said to be made neutral by a partly filled plane, or with a warning of a field, did no better than predicting no change, and those with a gap of over 6 eV were about 1.2 eV off. The work and the dipole are unchecked. About a fifth of the library was added after this comparison: most of its magnets, ordered alloys and semimetals, every crystal of over 24 atoms, and those with Pr, Nd or a noble gas.", "properties": {"valence offset": {"bar": "missed, with a mean error in a change of 0.92 eV, against a bar of 0.35 and 1.76 for predicting no change", "least_change_taken_as_resolved": "0.95 eV"}, "conduction offset": {"bar": "missed, with a mean error in a change of 0.70 eV, against a bar of 0.35 and 1.42 for predicting no change", "least_change_taken_as_resolved": "0.95 eV"}}}, "warnings": ["Spin–orbit coupling may close or invert Cu₂CdSnTe₄'s gap, which these edges don't allow for, so they may be out by a few tenths of an eV.", "Nothing tests whether the two crystals would react, or whether this interface could be grown. Other faces, endings or oxygen contents can give very different values."], "caution": "Some of these results are doubtful; see the notes after them.", "substrate": {"formula": "Cu2CdSnTe4", "space_group": "I-42m", "lattice_lengths_A": [6.214, 6.214, 12.35], "face": "(001)", "cells_in_the_ending": 1, "outer_planes_before_relaxing": "Cu, Te₂ at 1.3 Å", "hse06_gap_eV": 0.51, "spin_orbit_coupling_included": true, "bare_ionisation_energy_eV": 4.87, "bare_electron_affinity_eV": 4.36}, "film": {"formula": "HfS2", "space_group": "P-3m1", "lattice_lengths_A": [3.63, 3.63, 5.885], "face": "(0001)", "cells_in_the_ending": 1, "outer_planes_before_relaxing": "S, Hf at 1.4 Å, S at 2.9 Å", "hse06_gap_eV": 1.85, "spin_orbit_coupling_included": true, "bare_ionisation_energy_eV": 6.86, "bare_electron_affinity_eV": 5.01}, "fit": "10 cells of HfS₂(0001) on 3 of Cu₂CdSnTe₄(001), with [1-100] along [100], in 115.8 Å² and 216 atoms; the film is strained by +2.7% and −1.2% in the plane and −0.2% along its normal", "values": {"valence_offset_eV": -1.54, "conduction_offset_eV": -0.2, "work_of_separation_J_per_m2": 0.29, "shortest_distance_across_A": 2.31, "interface_dipole_eV": 0.45, "alignment": "staggered (type II), with the lower conduction edge in HfS₂ and the higher valence edge in Cu₂CdSnTe₄"}, "standard_errors": {"valence_offset_eV": 0.2, "conduction_offset_eV": 0.2}, "definitions": {"valence_offset_eV": "The film's valence edge less the substrate's.", "conduction_offset_eV": "The film's conduction edge less the substrate's.", "work_of_separation_J_per_m2": "The energy to part the interface into two relaxed slabs, with the film still strained.", "shortest_distance_across_A": "The shortest distance between an atom of the substrate and one of the film.", "interface_dipole_eV": "How far joining raises the film's levels against the substrate's, from where a common vacuum level puts them.", "standard_errors": "Rough allowances for tied endings, a field in a slab or charge in r²SCAN's bands. They aren't statistical, and leave out the method's own error."}, "search": ["the learned potential PET-MAD, with D3's dispersion, relaxed 32 placings, and has a work of separation of 0.39 J/m² for this one", "Cu₂CdSnTe₄ ends, before relaxing and in one cell of its face, in Cu, Te₂ at 1.3 Å", "HfS₂ ends, before relaxing and in one cell of its face, in S, Hf at 1.4 Å, S at 2.9 Å"], "other_endings": [], "bonding": "shortest distance across 2.31 Å (S–Cu, the film's atom first); contacts within 1.17 times their covalent radii and 0.7 Å of both atoms' shortest: S–Cu 2.6 per nm² at 2.31–2.35 Å", "structure": {"cell_A": [[6.214, 0.0, 0.0], [0.0, 18.641, 0.0], [0.0, 0.0, 60.48]], "symbols": "Cu Te Te Cd Sn Te Te Cu Cu Te Te Cd Sn Te Te Cu Cu Te Te Cd Sn Te Te Cu Cu Te Te Cd Sn Te Te Cu Cu Te Te Cd Sn Te Te Cu Cu Te Te Cd Sn Te Te Cu Cu Te Te Cd Sn Te Te Cu Cu Te Te Cd Sn Te Te Cu Cu Te Te Cd Sn Te Te Cu Cu Te Te Cd Sn Te Te Cu Cu Te Te Cd Sn Te Te Cu Cu Te Te Cd Sn Te Te Cu S Hf S S Hf S S Hf S S Hf S S Hf S S Hf S S Hf S S Hf S S Hf S S Hf S S Hf S S Hf S S Hf S S Hf S S Hf S S Hf S S Hf S S Hf S S Hf S S Hf S S Hf S S Hf S S Hf S S Hf S S Hf S S Hf S S Hf S S Hf S S Hf S S Hf S S Hf S S Hf S S Hf S S Hf S S Hf S S Hf S S Hf S S Hf S S Hf S S Hf S", "substrate_atoms": 96, "positions_from_the_learned_potential_A": [[3.11, 0.03, 7.46], [4.88, 1.68, 7.46], [1.37, 4.56, 7.46], [3.1, 3.1, 9.17], [6.21, 18.63, 9.24], [1.55, 1.54, 10.97], [4.66, 4.67, 10.97], [0.0, 3.11, 12.3], [3.11, 0.0, 12.3], [1.57, 4.65, 13.64], [4.65, 1.57, 13.64], [0.0, 0.0, 15.39], [3.11, 3.11, 15.39], [4.65, 4.65, 17.14], [1.57, 1.57, 17.14], [3.11, 0.0, 18.48], [0.0, 3.11, 18.48], [4.67, 1.54, 19.81], [1.54, 4.67, 19.81], [3.11, 3.11, 21.56], [0.0, 0.0, 21.56], [1.54, 1.54, 23.32], [4.67, 4.67, 23.32], [0.0, 3.11, 24.65], [3.11, 0.0, 24.65], [1.57, 4.65, 25.99], [4.66, 1.57, 25.96], [0.01, 0.0, 27.76], [3.13, 3.1, 27.72], [4.62, 4.58, 29.53], [1.78, 1.42, 29.42], [6.13, 2.76, 30.41], [3.11, 6.24, 7.46], [4.88, 7.89, 7.46], [1.37, 10.78, 7.46], [3.1, 9.31, 9.17], [6.21, 6.21, 9.24], [1.55, 7.75, 10.97], [4.66, 10.88, 10.97], [0.0, 9.32, 12.3], [3.11, 6.21, 12.3], [1.57, 10.86, 13.64], [4.65, 7.78, 13.64], [0.0, 6.21, 15.39], [3.11, 9.32, 15.39], [4.65, 10.86, 17.14], [1.57, 7.78, 17.14], [3.11, 6.21, 18.48], [0.0, 9.32, 18.48], [4.67, 7.75, 19.81], [1.54, 10.89, 19.81], [3.11, 9.32, 21.56], [0.0, 6.21, 21.56], [1.54, 7.75, 23.32], [4.67, 10.89, 23.32], [0.0, 9.32, 24.65], [3.11, 6.21, 24.65], [1.55, 10.88, 25.99], [4.66, 7.76, 26.0], [6.2, 6.17, 27.82], [3.11, 9.33, 27.71], [4.52, 10.95, 29.45], [1.68, 7.71, 29.45], [6.19, 9.31, 30.35], [3.11, 12.46, 7.46], [4.88, 14.11, 7.46], [1.37, 16.99, 7.46], [3.1, 15.52, 9.17], [6.21, 12.42, 9.24], [1.55, 13.97, 10.97], [4.66, 17.1, 10.97], [0.0, 15.53, 12.3], [3.11, 12.43, 12.3], [1.57, 17.07, 13.64], [4.65, 13.99, 13.64], [0.0, 12.43, 15.39], [3.11, 15.53, 15.39], [4.65, 17.07, 17.14], [1.57, 13.99, 17.14], [3.11, 12.43, 18.48], [0.0, 15.53, 18.48], [4.67, 13.97, 19.81], [1.54, 17.1, 19.81], [3.11, 15.53, 21.56], [0.0, 12.43, 21.56], [1.54, 13.97, 23.32], [4.67, 17.1, 23.32], [0.0, 15.53, 24.65], [3.11, 12.43, 24.65], [1.55, 17.08, 25.96], [4.64, 13.99, 25.98], [0.01, 12.46, 27.8], [3.07, 15.53, 27.72], [4.43, 17.23, 29.39], [1.58, 14.04, 29.52], [0.04, 15.83, 30.4], [4.92, 7.4, 53.02], [3.91, 5.53, 51.6], [5.99, 5.54, 50.18], [4.99, 7.41, 47.17], [3.97, 5.54, 45.75], [6.05, 5.54, 44.32], [4.99, 7.41, 41.3], [3.97, 5.54, 39.88], [6.05, 5.54, 38.45], [5.07, 7.42, 35.5], [4.05, 5.55, 34.1], [6.13, 5.57, 32.64], [4.92, 11.13, 53.02], [3.91, 9.26, 51.6], [5.99, 9.27, 50.18], [4.99, 11.13, 47.17], [3.97, 9.27, 45.75], [6.05, 9.27, 44.32], [4.99, 11.13, 41.3], [3.97, 9.27, 39.88], [6.05, 9.27, 38.45], [5.07, 11.13, 35.49], [4.02, 9.27, 34.09], [6.13, 9.26, 32.63], [1.82, 9.27, 53.02], [0.8, 7.4, 51.6], [2.89, 7.4, 50.18], [1.88, 9.27, 47.17], [0.86, 7.41, 45.75], [2.94, 7.4, 44.32], [1.88, 9.27, 41.3], [0.86, 7.41, 39.88], [2.94, 7.4, 38.45], [1.94, 9.28, 35.5], [0.95, 7.39, 34.11], [3.03, 7.4, 32.68], [4.92, 14.86, 53.02], [3.91, 12.99, 51.6], [5.99, 12.99, 50.18], [4.99, 14.86, 47.17], [3.97, 13.0, 45.75], [6.05, 13.0, 44.32], [4.99, 14.86, 41.3], [3.97, 13.0, 39.88], [6.05, 13.0, 38.45], [5.08, 14.89, 35.46], [4.06, 12.99, 34.08], [6.14, 12.99, 32.62], [1.82, 13.0, 53.02], [0.8, 11.12, 51.6], [2.89, 11.13, 50.18], [1.88, 13.0, 47.17], [0.86, 11.13, 45.75], [2.94, 11.13, 44.32], [1.88, 13.0, 41.3], [0.86, 11.13, 39.88], [2.94, 11.13, 38.45], [1.96, 13.0, 35.49], [0.95, 11.14, 34.08], [3.02, 11.13, 32.66], [4.92, 18.59, 53.02], [3.91, 16.72, 51.6], [5.99, 16.72, 50.18], [4.99, 18.59, 47.17], [3.97, 16.73, 45.75], [6.05, 16.73, 44.32], [4.99, 18.59, 41.3], [3.97, 16.73, 39.88], [6.05, 16.73, 38.45], [5.09, 18.6, 35.38], [4.04, 16.72, 34.03], [6.16, 16.67, 32.55], [1.82, 16.72, 53.02], [0.8, 14.85, 51.6], [2.89, 14.86, 50.18], [1.88, 16.73, 47.17], [0.86, 14.86, 45.75], [2.94, 14.86, 44.32], [1.88, 16.73, 41.3], [0.86, 14.86, 39.88], [2.94, 14.86, 38.45], [1.96, 16.76, 35.42], [0.97, 14.83, 34.07], [3.05, 14.84, 32.64], [4.92, 3.67, 53.02], [3.91, 1.8, 51.6], [5.99, 1.81, 50.18], [4.99, 3.68, 47.17], [3.97, 1.81, 45.75], [6.05, 1.81, 44.32], [4.99, 3.68, 41.3], [3.97, 1.81, 39.88], [6.05, 1.81, 38.45], [5.05, 3.65, 35.46], [4.0, 1.83, 34.02], [6.09, 1.87, 32.53], [1.82, 1.81, 53.02], [0.8, 18.58, 51.6], [2.89, 18.59, 50.18], [1.88, 1.81, 47.17], [0.86, 18.59, 45.75], [2.94, 18.59, 44.32], [1.88, 1.81, 41.3], [0.86, 18.59, 39.88], [2.94, 18.59, 38.45], [1.92, 1.79, 35.42], [0.96, 18.59, 33.97], [3.04, 18.59, 32.58], [1.82, 5.54, 53.02], [0.8, 3.67, 51.6], [2.89, 3.67, 50.18], [1.88, 5.54, 47.17], [0.86, 3.68, 45.75], [2.94, 3.68, 44.32], [1.88, 5.54, 41.3], [0.86, 3.68, 39.88], [2.94, 3.68, 38.45], [1.95, 5.53, 35.5], [0.93, 3.71, 34.06], [3.0, 3.71, 32.63]], "relaxed_positions_A": [[3.11, 0.03, 7.46], [4.88, 1.68, 7.46], [1.37, 4.56, 7.46], [3.1, 3.1, 9.17], [6.21, 18.63, 9.24], [1.55, 1.54, 10.97], [4.66, 4.67, 10.97], [0.0, 3.11, 12.3], [3.11, 0.0, 12.3], [1.57, 4.65, 13.64], [4.65, 1.57, 13.64], [0.0, 0.0, 15.39], [3.11, 3.11, 15.39], [4.65, 4.65, 17.14], [1.57, 1.57, 17.14], [3.11, 0.0, 18.48], [0.0, 3.11, 18.48], [4.67, 1.54, 19.81], [1.54, 4.67, 19.81], [3.11, 3.11, 21.56], [0.0, 0.0, 21.56], [1.54, 1.54, 23.32], [4.67, 4.67, 23.32], [0.0, 3.11, 24.65], [3.11, 0.0, 24.65], [1.56, 4.65, 25.99], [4.66, 1.57, 25.96], [-0.0, 0.0, 27.74], [3.13, 3.11, 27.71], [4.61, 4.6, 29.54], [1.78, 1.41, 29.42], [6.13, 2.77, 30.36], [3.11, 6.24, 7.46], [4.88, 7.89, 7.46], [1.37, 10.78, 7.46], [3.1, 9.31, 9.17], [6.21, 6.21, 9.24], [1.55, 7.75, 10.97], [4.66, 10.88, 10.97], [0.0, 9.32, 12.3], [3.11, 6.21, 12.3], [1.57, 10.86, 13.64], [4.65, 7.78, 13.64], [0.0, 6.21, 15.39], [3.11, 9.32, 15.39], [4.65, 10.86, 17.14], [1.57, 7.78, 17.14], [3.11, 6.21, 18.48], [0.0, 9.32, 18.48], [4.67, 7.75, 19.81], [1.54, 10.89, 19.81], [3.11, 9.32, 21.56], [0.0, 6.21, 21.56], [1.54, 7.75, 23.32], [4.67, 10.89, 23.32], [0.0, 9.32, 24.65], [3.11, 6.21, 24.65], [1.55, 10.88, 25.98], [4.66, 7.76, 25.99], [6.2, 6.18, 27.81], [3.11, 9.33, 27.71], [4.51, 10.97, 29.45], [1.69, 7.71, 29.46], [6.19, 9.32, 30.31], [3.11, 12.46, 7.46], [4.88, 14.11, 7.46], [1.37, 16.99, 7.46], [3.1, 15.52, 9.17], [6.21, 12.42, 9.24], [1.55, 13.97, 10.97], [4.66, 17.1, 10.97], [0.0, 15.53, 12.3], [3.11, 12.43, 12.3], [1.57, 17.07, 13.64], [4.65, 13.99, 13.64], [0.0, 12.43, 15.39], [3.11, 15.53, 15.39], [4.65, 17.07, 17.14], [1.57, 13.99, 17.14], [3.11, 12.43, 18.48], [0.0, 15.53, 18.48], [4.67, 13.97, 19.81], [1.54, 17.1, 19.81], [3.11, 15.53, 21.56], [0.0, 12.43, 21.56], [1.54, 13.97, 23.32], [4.67, 17.1, 23.32], [0.0, 15.53, 24.65], [3.11, 12.43, 24.65], [1.55, 17.08, 25.96], [4.65, 13.99, 25.98], [0.01, 12.46, 27.79], [3.08, 15.52, 27.7], [4.43, 17.22, 29.4], [1.6, 14.02, 29.52], [0.06, 15.82, 30.35], [4.93, 7.4, 53.05], [3.91, 5.53, 51.63], [6.0, 5.54, 50.21], [4.99, 7.41, 47.2], [3.97, 5.54, 45.78], [6.05, 5.54, 44.36], [4.99, 7.41, 41.33], [3.97, 5.54, 39.91], [6.05, 5.54, 38.48], [5.07, 7.41, 35.52], [4.04, 5.55, 34.09], [6.13, 5.57, 32.64], [4.93, 11.13, 53.05], [3.91, 9.26, 51.63], [6.0, 9.27, 50.21], [4.99, 11.14, 47.2], [3.97, 9.27, 45.78], [6.05, 9.27, 44.36], [4.99, 11.14, 41.33], [3.97, 9.27, 39.91], [6.05, 9.27, 38.48], [5.07, 11.13, 35.51], [4.04, 9.27, 34.1], [6.13, 9.26, 32.62], [1.82, 9.27, 53.05], [0.8, 7.4, 51.63], [2.89, 7.4, 50.21], [1.88, 9.27, 47.2], [0.86, 7.41, 45.78], [2.95, 7.41, 44.36], [1.88, 9.27, 41.33], [0.86, 7.41, 39.91], [2.95, 7.41, 38.48], [1.94, 9.28, 35.51], [0.95, 7.4, 34.11], [3.03, 7.41, 32.68], [4.93, 14.86, 53.05], [3.91, 12.99, 51.63], [6.0, 13.0, 50.21], [4.99, 14.86, 47.2], [3.97, 13.0, 45.78], [6.05, 13.0, 44.36], [4.99, 14.86, 41.33], [3.97, 13.0, 39.91], [6.05, 13.0, 38.48], [5.09, 14.88, 35.47], [4.06, 12.99, 34.08], [6.13, 12.98, 32.62], [1.82, 13.0, 53.05], [0.8, 11.13, 51.63], [2.89, 11.13, 50.21], [1.88, 13.0, 47.2], [0.86, 11.14, 45.78], [2.95, 11.13, 44.36], [1.88, 13.0, 41.33], [0.86, 11.14, 39.91], [2.95, 11.13, 38.48], [1.96, 13.01, 35.5], [0.95, 11.14, 34.08], [3.03, 11.12, 32.66], [4.93, 18.59, 53.05], [3.91, 16.72, 51.63], [6.0, 16.72, 50.21], [4.99, 18.59, 47.2], [3.97, 16.73, 45.78], [6.05, 16.73, 44.36], [4.99, 18.59, 41.33], [3.97, 16.73, 39.91], [6.05, 16.73, 38.48], [5.09, 18.6, 35.4], [4.05, 16.72, 34.04], [6.16, 16.68, 32.54], [1.82, 16.72, 53.05], [0.8, 14.85, 51.63], [2.89, 14.86, 50.21], [1.88, 16.73, 47.2], [0.86, 14.86, 45.78], [2.95, 14.86, 44.36], [1.88, 16.73, 41.33], [0.86, 14.86, 39.91], [2.95, 14.86, 38.48], [1.96, 16.75, 35.43], [0.97, 14.85, 34.05], [3.06, 14.85, 32.63], [4.93, 3.68, 53.05], [3.91, 1.81, 51.63], [6.0, 1.81, 50.21], [4.99, 3.68, 47.2], [3.97, 1.82, 45.78], [6.05, 1.81, 44.36], [4.99, 3.68, 41.33], [3.97, 1.82, 39.91], [6.05, 1.81, 38.48], [5.05, 3.65, 35.47], [4.02, 1.83, 34.01], [6.11, 1.87, 32.53], [1.82, 1.81, 53.05], [0.8, 18.58, 51.63], [2.89, 18.59, 50.21], [1.88, 1.82, 47.2], [0.86, 18.59, 45.78], [2.95, 18.59, 44.36], [1.88, 1.82, 41.33], [0.86, 18.59, 39.91], [2.95, 18.59, 38.48], [1.93, 1.79, 35.43], [0.95, 18.59, 33.96], [3.04, 18.59, 32.58], [1.82, 5.54, 53.05], [0.8, 3.67, 51.63], [2.89, 3.67, 50.21], [1.88, 5.54, 47.2], [0.86, 3.68, 45.78], [2.95, 3.68, 44.36], [1.88, 5.54, 41.33], [0.86, 3.68, 39.91], [2.95, 3.68, 38.48], [1.94, 5.52, 35.51], [0.93, 3.7, 34.05], [3.01, 3.71, 32.63]], "largest_force_eV_per_A": 0.024}, "notes_on_the_results": {"known_limit": "An outer plane is only partly filled on Cu₂CdSnTe₄(001) (which keeps Cu of a plane of Cu₂). Such a face's bare levels may be far from a real surface's, and so may the line-up where the crystals hardly bond. The comparison with measurements didn't count these among its partly filled polar planes. Our DFT code often warns that a k-mesh, which is shifted off Γ, lacks the crystal's symmetry. For 107 bulk crystals with that warning, the HSE06 gaps were within 0.1 eV of VASP's. Its effect on the slabs is untested. ", "warnings": ["In r²SCAN's narrower gaps the two crystals' bands overlap, so charge that passes between them may make the offsets too small."]}, "run_times": ["structure search with the learned potential PET-MAD and D3 (216 atoms): 307 s on 16 vCPUs (AMD EPYC).", "r²SCAN+rVV10 potentials and edges of a bulk crystal in our DFT code, 2 runs (3 to 8 atoms): 5 to 8 s each on 16 vCPUs (AMD EPYC).", "HSE06 band edges of a bulk crystal in our DFT code, 2 runs (3 to 8 atoms): 8 to 22 s each on 16 vCPUs (AMD EPYC, Intel Xeon).", "r²SCAN+rVV10 relaxation of a slab in our DFT code (216 atoms): 764 s on 60 vCPUs (AMD EPYC).", "r²SCAN+rVV10 single point of a slab in our DFT code (216 atoms): 369 s on 60 vCPUs (AMD EPYC).", "r²SCAN+rVV10 relaxation of a slab in our DFT code, 2 runs (96 to 120 atoms): 136 to 246 s each on 16 vCPUs (AMD EPYC).", "r²SCAN+rVV10 single point of a slab in our DFT code, 2 runs (96 to 120 atoms): 117 to 132 s each on 16 vCPUs (AMD EPYC)."]}